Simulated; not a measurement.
{"formula": "Y2Ga5", "space_group": "C2/m", "property": "plasma frequency and Fermi velocity", "method": {"name": "r²SCAN", "program": "The DFT code and BoltzTraP2 26.3.1", "known_error": "In our tests on 28 metals, its plasma frequencies missed the measured ones by 13% in the median and were mostly too high, most of all in the magnets Fe and FeSn, at 1.7 and 2.6 times the measured."}, "notes": ["BoltzTraP2 interpolated the bands from 1602 irreducible k-points. The sums over the Fermi surface are at 300 K, without spin–orbit coupling. The plasma frequency is Drude's, unscreened. All electrons are taken to have one mean free path λ, which isn't calculated. Correlations that make electrons heavier are left out."], "structure": {"cell": {"a": 19.325, "b": 4.106, "c": 7.172, "beta": 98.94}, "sites": [["Y", "4i", 0.0525, 0, 0.2721], ["Y", "4i", 0.1657, 0, 0.8152], ["Ga", "4i", 0.2186, 0, 0.3052], ["Ga", "4i", 0.328, 0, 0.8749], ["Ga", "4i", 0.3354, 0, 0.5175], ["Ga", "4i", 0.4444, 0, 0.0582], ["Ga", "4i", 0.4453, 0, 0.3952]], "relaxed_in": "r²SCAN", "starting_structure": "a guess, made by putting other elements into another crystal's structure, and relaxing or resizing it with learned potentials"}, "values": {"plasma_frequency_eV": 3.36, "rms_fermi_velocity_1e5_m_per_s": 6.01, "resistivity_times_mean_free_path_1e-16_ohm_m2": 27.3, "lowest_plasma_frequency_eV": 3.01, "highest_plasma_frequency_eV": 3.58, "resistivity_times_mean_free_path_along_best_axis_1e-16_ohm_m2": 25.0, "resistivity_times_mean_free_path_along_worst_axis_1e-16_ohm_m2": 33.4}, "ground_state": {"method": "r²SCAN", "program": "dft", "energy_above_hull_meV_per_atom": 0, "magnetic_order": "none"}, "notes_on_the_results": {"notes": ["The plasma frequency is 3.58 eV at 12° from c, 3.48 along b and 3.01 at 12° from the normal to the bc plane, with a root mean square of 3.36. On their own k-mesh, these sums have 0.24 states per eV and atom at the Fermi level.", "The resistivity times λ is 33.4 × 10⁻¹⁶ Ω m² at 13° from the normal to the bc plane and 25.0 across that direction, with a harmonic mean of 27.3."]}, "run_times": {"this_property": ["r²SCAN single point with band energies, 7 runs (14 atoms, 160 k-points): from 15 s (bands at 82 k-points) to 72 s (bands at 1,602 k-points) on 16 vCPUs (AMD EPYC), summing to 4.0 min.", "BoltzTraP2, band interpolation and Boltzmann transport, 4 runs (14 atoms): from 4 s (6 bands, 82 irreducible k-points) to 12 s (7 bands, 1,602 irreducible k-points) on 4 vCPUs (AMD EPYC), summing to 25 s.", "Together these used 65 vCPU-minutes."]}}